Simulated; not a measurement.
{"formula": "Mg4Zn3Sb2O12", "space_group": "C2/c", "property": "elastic stiffness", "method": {"name": "r²SCAN, from the stresses under strains of about 1% with the atoms relaxed, at 0 K", "program": "dft", "known_error": "In our tests of r²SCAN on semiconductors and insulators without moments, the bulk modulus was typically 6% from the measured one (167 crystals), and the shear modulus 4%, mostly too high (57)."}, "notes": ["The constants are the independent ones, in Voigt's notation, with x along a and y in the plane of a and b.", "The first three moduli are a polycrystal's, as Hill's means of Reuss's and Voigt's bounds, and they give the sound speeds and the Debye temperature. The hydrostatic bulk modulus is a single crystal's, in the limit of zero pressure. The minimum conductivity is Cahill's estimate of what vibrations alone would carry in the same solid fully disordered, at high temperature, and isn't the crystal's.", "An elastically stable crystal can still have unstable vibrations.", "The values leave out spin–orbit coupling.", "The remaining notes are on the crystal's structure and ground state.", "The gap of an oxide of Zn, Cd, In or tetravalent Sn in r²SCAN is often half the real one."], "values": {"bulk_modulus_GPa": 145, "shear_modulus_GPa": 73.2, "young_modulus_GPa": 188, "poisson_ratio": 0.28, "elastically_stable": true, "elastic_constants_GPa": {"C11": 221, "C12": 112, "C13": 113, "C22": 214, "C23": 110, "C33": 207, "C44": 93.2, "C55": 95.1, "C66": 94.3, "C15": 14.7, "C25": -2.8, "C35": 13.5, "C46": 6.2}, "density_g_per_cm3": 5.16, "hydrostatic_bulk_modulus_GPa": 145, "bulk_modulus_bounds_GPa": [145, 146], "shear_modulus_bounds_GPa": [69.6, 76.9], "universal_anisotropy_index": 0.54, "bulk_over_shear_modulus": 1.98, "young_moduli_along_x_y_z_GPa": [141, 136, 130], "linear_compressibilities_along_x_y_z_per_TPa": [2.15, 2.25, 2.51], "longitudinal_sound_speed_km_per_s": 6.86, "transverse_sound_speed_km_per_s": 3.77, "mean_sound_speed_km_per_s": 4.2, "debye_temperature_K": 559, "minimum_lattice_thermal_conductivity_W_per_m_K": 1.6}, "structure": {"cell": {"a": 8.561, "b": 8.569, "c": 13.384, "beta": 107.31}, "sites": [["Mg", "4a", 0, 0, 0], ["Mg", "4c", 0.25, 0.25, 0], ["Mg", "8f", 0.0786, 0.2415, 0.1621], ["Zn", "4e", 0, 0.8594, 0.25], ["Zn", "8f", 0.156, 0.3564, 0.5749], ["Sb", "8f", 0.1729, 0.4947, 0.3361], ["O", "8f", 0.0181, 0.2341, 0.0074], ["O", "8f", 0.0737, 0.4924, 0.1757], ["O", "8f", 0.0989, -0.0011, 0.6676], ["O", "8f", 0.1567, 0.2654, 0.3268], ["O", "8f", 0.1766, 0.2751, 0.8364], ["O", "8f", 0.2471, 0.4984, 0.9898]], "relaxed_in": "r²SCAN", "starting_structure": "a guess, made by putting other elements into another crystal's structure, and relaxing or resizing it with learned potentials"}, "ground_state": {"method": "r²SCAN", "program": "dft", "energy_above_hull_meV_per_atom": 2, "magnetic_order": "none"}, "run_times": {"this_property": ["r²SCAN relaxation in a fixed cell for the elastic constants, 9 runs (42 atoms, 48 k-points): from 21 s to 86 s (both of those: 5 steps) on 16 vCPUs, summing to 8.2 min."]}}